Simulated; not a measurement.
{"material": "P6/mmm HfB₂(0001) on P6₃/mmc InSe(0001)", "family": "metals on semiconductors and insulators", "design": {"substrate": "InSe", "film": "HfB2", "fit": 1}, "method": "One abrupt interface between two stoichiometric slabs in vacuum, at 0 K, with the film strained to the substrate. Indices are on the axes of each space group's standard setting. Each crystal was relaxed beforehand in r²SCAN+rVV10 in VASP. The learned potential PET-MAD ranked its faces and endings, and with D3 chose the arrangement, and but for magnetic metals and some other magnets set the film's thinning and inner displacements and each slab's far face, which DFT holds as they are. r²SCAN+rVV10 in our DFT code (PAW, 480 eV, dipole correction) relaxed up to 6 Å on each side of the interface, and the same atoms of each slab alone, for up to three pairs of endings. The values are those of the pair with the highest work of separation less the cost of its two cuts, which is the potential's less what the bare slabs gain in DFT. Band edges are those of the unstrained bulk crystals in HSE06, plus any spin–orbit shift from r²SCAN in VASP, lined up by the atoms' potentials in each slab's middle, and followed to the interface along any field there.", "check_against_measurements": {"summary": "The barriers were compared with published measurements on 249 pairs, whatever face was measured and with a pair's two barriers related by its measured gap, and were 0.45 eV off for electrons and 0.53 for holes (root mean square), with the largest misses on wide gaps. Their differences between two substrates under one metal beat predicting none, though for electrons only narrowly without the gaps of over 5 eV, but those between two metals on one substrate didn't: they were 0.44 eV off against 0.38, though 70% of those measured at 0.2 eV or more had the right sign. The works were compared with those of 62 pairs, mostly from liquid drops on ceramics or glass and then raised by 28% (the median by which the solid metals' calculated surface energies exceed their liquids' measured surface tensions), and were 0.76 J/m² too high on average, most of all on nitrides, SiC and diamond, and their differences were worse than predicting none (1.04 against 0.54 J/m²). The dipole is unchecked. Where two metals' barriers were calculated to differ by 0.65 eV or more, the measured difference was typically a third of that, so a ranking of metals is the calculation's, and may not hold in real contacts. The 25 electron barriers that were calculated at 0.6 eV or less, with 1.5 eV or more for holes, were 0.5 eV too low on average. About a fifth of the library was added after this comparison: most of its magnets, ordered alloys and semimetals, every crystal of over 24 atoms, and those with Pr, Nd or a noble gas. Eleven electron barriers with those metals, seven of them Cr's, were then 0.77 eV off, or 0.43 without Cr on BN, which was 2.2 eV too low. Three more were stopped unfinished.", "properties": {"electron barrier": {"bar": "missed, with an error in a change of substrate of 0.63 eV, against a bar of 0.40 and 1.31 for predicting no change", "least_change_taken_as_resolved": "0.65 eV"}, "hole barrier": {"bar": "missed, with an error in a change of substrate of 0.80 eV, against a bar of 0.40 and 1.71 for predicting no change", "least_change_taken_as_resolved": "0.8 eV"}}, "failed": {"a barrier's change between two metals on one substrate": "an error of 0.44 eV, against a bar of 0.40 and 0.38 for predicting no change", "work of separation": "an error in a change of 1.04 J/m², against a bar of 0.45 and 0.54 for predicting no change"}}, "known_limit": "Against measurements of liquid metals on crystals with a gap, this method's works of separation did worse than predicting no change. They are those of ideal, clean faces, and can be many times the measured ones, above all on diamond, SiC and nitrides.", "warnings": ["Nothing tests how far the two crystals would react in time, or whether this interface could be grown. Other faces, endings or oxygen contents can give very different values."], "caution": "Some of these results are doubtful; see the notes after them.", "substrate": {"formula": "InSe", "space_group": "P6_3/mmc", "lattice_lengths_A": [4.026, 4.026, 16.911], "face": "(0001)", "cells_in_the_ending": 1, "outer_planes_before_relaxing": "Se, In at 1.3 Å", "on_the_relaxed_bare_face": "each element's outermost atom lies at a depth of 0.0 Å for Se and 1.3 Å for In", "hse06_gap_eV": 1.12, "r2scan_rvv10_gap_without_spin_orbit_coupling_eV": 0.81, "spin_orbit_coupling_included": true, "bare_ionisation_energy_eV": 5.69, "bare_electron_affinity_eV": 4.57}, "film": {"formula": "HfB2", "space_group": "P6/mmm", "lattice_lengths_A": [3.133, 3.133, 3.475], "face": "(0001)", "cells_in_the_ending": 1, "outer_planes_before_relaxing": "Hf, B₂ at 1.7 Å", "on_the_relaxed_bare_face": "each element's outermost atom lies at a depth of 0.0 Å for Hf and 1.7 Å for B", "note": "The lattice lengths are the unstrained crystal's, and the bare levels the strained film's.", "bare_work_function_eV": 4.9}, "fit": "7 cells of HfB₂(0001) on 4 of InSe(0001), with [1-540] along [11-20], in 56.1 Å² and 132 atoms; the film is strained by −2.9% and −2.9% in the plane and +1.6% along its normal", "values": {"electron_barrier_eV": 0.54, "hole_barrier_eV": 0.58, "work_of_separation_J_per_m2": 2.17, "shortest_distance_across_A": 2.57, "interface_dipole_eV": -0.21}, "standard_errors": {}, "definitions": {"electron_barrier_eV": "The substrate's conduction edge less the Fermi level.", "hole_barrier_eV": "The Fermi level less the substrate's valence edge.", "work_of_separation_J_per_m2": "The energy to part the interface into two relaxed slabs, with the film still strained.", "shortest_distance_across_A": "The shortest distance between an atom of the substrate and one of the film.", "interface_dipole_eV": "How far joining raises the film's levels against the substrate's, from where a common vacuum level puts them."}, "search": ["the learned potential PET-MAD, with D3's dispersion, relaxed 32 placings of 2 pairs of endings, and has a work of separation of 2.69 J/m² for this one", "InSe ends, before relaxing and in one cell of its face, in Se, In at 1.3 Å", "HfB₂ ends, before relaxing and in one cell of its face, in Hf, B₂ at 1.7 Å"], "other_endings": [], "bonding": "shortest distance across 2.57 Å (Hf–Se, the film's atom first); contacts within 1.17 times their covalent radii and 0.7 Å of both atoms' shortest: Hf–Se 21.4 per nm² at 2.57–2.95 Å", "structure": {"cell_A": [[8.051, 0.0, 0.0], [-4.026, 6.973, 0.0], [0.0, 0.0, 50.4]], "symbols": "Se In In Se Se In In Se Se In In Se Se In In Se Se In In Se Se In In Se Se In In Se Se In In Se Se In In Se Se In In Se Se In In Se Se In In Se B B Hf B B Hf B B Hf B B Hf B B Hf B B Hf B B Hf B B Hf B B Hf B B Hf B B Hf B B Hf B B Hf B B Hf B B Hf B B Hf B B Hf B B Hf B B Hf B B Hf B B Hf B B Hf B B Hf B B Hf B B Hf B B Hf B B Hf B B Hf", "substrate_atoms": 48, "positions_from_the_learned_potential_A": [[0.01, 2.33, 6.79], [2.02, 1.17, 8.06], [2.01, 1.16, 10.86], [0.0, 2.32, 12.13], [2.01, 1.16, 15.26], [0.0, 2.32, 16.52], [0.0, 2.32, 19.32], [2.01, 1.16, 20.58], [0.0, 2.32, 23.71], [2.02, 1.16, 25.04], [1.78, 3.31, 27.27], [-1.73, 3.82, 29.43], [-2.01, 5.82, 6.79], [0.01, 4.66, 8.06], [0.0, 4.65, 10.86], [-2.01, 5.81, 12.13], [0.0, 4.65, 15.26], [-2.01, 5.81, 16.52], [-2.01, 5.81, 19.32], [0.0, 4.65, 20.58], [-2.01, 5.81, 23.71], [0.03, 4.63, 25.04], [-1.37, 6.02, 27.31], [0.69, 1.48, 29.43], [4.03, 2.33, 6.79], [6.04, 1.17, 8.06], [6.04, 1.16, 10.86], [4.03, 2.32, 12.13], [6.04, 1.16, 15.26], [4.03, 2.32, 16.52], [4.03, 2.32, 19.32], [6.04, 1.16, 20.58], [4.03, 2.32, 23.71], [6.07, 1.16, 25.0], [4.79, 2.57, 27.27], [2.4, 5.41, 29.41], [2.02, 5.82, 6.79], [4.03, 4.66, 8.06], [4.03, 4.65, 10.86], [2.01, 5.81, 12.13], [4.03, 4.65, 15.26], [2.01, 5.81, 16.52], [2.01, 5.81, 19.32], [4.03, 4.65, 20.58], [2.01, 5.81, 23.71], [4.05, 4.64, 25.02], [3.73, 6.83, 27.24], [4.06, 0.81, 29.45], [1.8, 2.79, 43.61], [1.23, 4.45, 43.61], [2.95, 4.12, 41.95], [1.8, 2.79, 40.18], [1.23, 4.45, 40.18], [2.95, 4.12, 38.44], [1.8, 2.8, 36.67], [1.23, 4.46, 36.67], [2.95, 4.12, 34.92], [1.8, 2.78, 33.19], [1.22, 4.45, 33.18], [2.96, 4.1, 31.53], [-0.5, 4.79, 43.61], [-1.07, 6.44, 43.61], [0.65, 6.11, 41.95], [-0.5, 4.79, 40.18], [-1.07, 6.45, 40.18], [0.65, 6.12, 38.44], [-0.5, 4.79, 36.67], [-1.07, 6.45, 36.67], [0.65, 6.12, 34.91], [-0.5, 4.79, 33.18], [-1.07, 6.46, 33.19], [0.66, 6.11, 31.44], [6.98, 1.8, 43.61], [-1.65, 3.46, 43.61], [0.08, 3.13, 41.95], [6.98, 1.8, 40.18], [-1.65, 3.46, 40.18], [0.08, 3.13, 38.44], [6.98, 1.8, 36.67], [-1.65, 3.46, 36.67], [0.07, 3.13, 34.91], [6.98, 1.8, 33.17], [-1.64, 3.46, 33.18], [0.06, 3.13, 31.44], [-2.8, 6.78, 43.61], [0.65, 1.46, 43.61], [2.38, 1.13, 41.95], [-2.8, 6.78, 40.18], [0.65, 1.47, 40.18], [2.38, 1.14, 38.44], [-2.8, 6.78, 36.67], [0.65, 1.47, 36.67], [2.38, 1.14, 34.92], [-2.81, 6.8, 33.19], [0.64, 1.47, 33.18], [2.37, 1.13, 31.46], [4.68, 3.79, 43.61], [4.1, 5.45, 43.61], [-2.22, 5.12, 41.95], [4.68, 3.79, 40.18], [4.1, 5.45, 40.18], [-2.22, 5.12, 38.44], [4.68, 3.79, 36.67], [4.1, 5.45, 36.67], [-2.22, 5.12, 34.92], [4.68, 3.79, 33.2], [4.09, 5.46, 33.2], [-2.24, 5.15, 31.54], [4.11, 0.8, 43.61], [3.53, 2.46, 43.61], [5.25, 2.13, 41.95], [4.1, 0.8, 40.18], [3.53, 2.46, 40.18], [5.25, 2.13, 38.44], [4.1, 0.8, 36.67], [3.53, 2.46, 36.67], [5.26, 2.13, 34.92], [4.11, 0.8, 33.18], [3.54, 2.44, 33.19], [5.25, 2.15, 31.45], [2.38, 5.78, 43.61], [5.83, 0.47, 43.61], [7.55, 0.14, 41.95], [2.38, 5.78, 40.18], [5.83, 0.47, 40.18], [7.55, 0.14, 38.44], [2.38, 5.78, 36.67], [5.83, 0.47, 36.67], [7.55, 0.14, 34.92], [2.37, 5.78, 33.18], [5.82, 0.47, 33.17], [7.55, 0.12, 31.45]], "relaxed_positions_A": [[0.01, 2.33, 6.79], [2.02, 1.17, 8.06], [2.01, 1.16, 10.86], [0.0, 2.32, 12.13], [2.01, 1.16, 15.26], [0.0, 2.32, 16.52], [0.0, 2.32, 19.32], [2.01, 1.16, 20.58], [0.0, 2.32, 23.71], [2.01, 1.16, 25.04], [1.78, 3.31, 27.23], [-1.66, 3.84, 29.38], [-2.01, 5.82, 6.79], [0.01, 4.66, 8.06], [0.0, 4.65, 10.86], [-2.01, 5.81, 12.13], [0.0, 4.65, 15.26], [-2.01, 5.81, 16.52], [-2.01, 5.81, 19.32], [0.0, 4.65, 20.58], [-2.01, 5.81, 23.71], [0.03, 4.63, 25.04], [-1.37, 6.09, 27.3], [0.7, 1.4, 29.41], [4.03, 2.33, 6.79], [6.04, 1.17, 8.06], [6.04, 1.16, 10.86], [4.03, 2.32, 12.13], [6.04, 1.16, 15.26], [4.03, 2.32, 16.52], [4.03, 2.32, 19.32], [6.04, 1.16, 20.58], [4.03, 2.32, 23.71], [6.06, 1.16, 25.02], [4.76, 2.64, 27.28], [2.37, 5.37, 29.36], [2.02, 5.82, 6.79], [4.03, 4.66, 8.06], [4.03, 4.65, 10.86], [2.01, 5.81, 12.13], [4.03, 4.65, 15.26], [2.01, 5.81, 16.52], [2.01, 5.81, 19.32], [4.03, 4.65, 20.58], [2.01, 5.81, 23.71], [4.04, 4.66, 25.02], [3.71, 6.82, 27.2], [4.06, 0.85, 29.43], [1.81, 2.79, 43.66], [1.23, 4.45, 43.66], [2.95, 4.12, 42.0], [1.81, 2.79, 40.23], [1.23, 4.45, 40.23], [2.96, 4.12, 38.49], [1.81, 2.79, 36.72], [1.23, 4.45, 36.72], [2.95, 4.12, 34.97], [1.8, 2.79, 33.2], [1.23, 4.45, 33.19], [2.97, 4.12, 31.53], [-0.49, 4.78, 43.66], [-1.07, 6.44, 43.66], [0.65, 6.11, 42.0], [-0.5, 4.78, 40.23], [-1.07, 6.44, 40.23], [0.66, 6.11, 38.49], [-0.5, 4.78, 36.72], [-1.07, 6.44, 36.72], [0.66, 6.11, 34.96], [-0.49, 4.79, 33.19], [-1.07, 6.45, 33.2], [0.67, 6.13, 31.44], [6.98, 1.79, 43.66], [-1.64, 3.45, 43.66], [0.08, 3.12, 42.0], [6.98, 1.79, 40.23], [-1.64, 3.45, 40.23], [0.08, 3.12, 38.49], [6.98, 1.8, 36.72], [-1.65, 3.46, 36.72], [0.08, 3.12, 34.96], [6.98, 1.8, 33.19], [-1.64, 3.46, 33.2], [0.07, 3.1, 31.43], [-2.79, 6.77, 43.66], [0.66, 1.46, 43.66], [2.38, 1.13, 42.0], [-2.8, 6.77, 40.23], [0.66, 1.46, 40.23], [2.38, 1.13, 38.49], [-2.8, 6.78, 36.72], [0.66, 1.46, 36.72], [2.38, 1.13, 34.96], [-2.81, 6.79, 33.21], [0.65, 1.47, 33.19], [2.38, 1.13, 31.47], [4.68, 3.79, 43.66], [4.11, 5.44, 43.66], [-2.22, 5.12, 42.0], [4.68, 3.79, 40.23], [4.11, 5.45, 40.23], [-2.22, 5.12, 38.49], [4.68, 3.79, 36.72], [4.11, 5.45, 36.72], [-2.22, 5.12, 34.97], [4.69, 3.79, 33.21], [4.1, 5.45, 33.21], [-2.23, 5.12, 31.53], [4.11, 0.8, 43.66], [3.53, 2.46, 43.66], [5.25, 2.13, 42.0], [4.11, 0.8, 40.23], [3.53, 2.46, 40.23], [5.26, 2.13, 38.49], [4.11, 0.8, 36.72], [3.53, 2.46, 36.72], [5.26, 2.12, 34.96], [4.11, 0.79, 33.19], [3.54, 2.45, 33.21], [5.25, 2.14, 31.46], [2.38, 5.78, 43.66], [5.83, 0.46, 43.66], [7.56, 0.13, 42.0], [2.38, 5.78, 40.23], [5.83, 0.47, 40.23], [7.56, 0.14, 38.49], [2.38, 5.78, 36.72], [5.83, 0.47, 36.72], [7.56, 0.14, 34.97], [2.37, 5.77, 33.2], [5.83, 0.46, 33.19], [7.57, 0.12, 31.45]], "largest_force_eV_per_A": 0.036}, "notes_on_the_results": {"warnings": ["The joined cell has rearranged, moving an atom of Se in InSe by 3.5 Å, and another search could end elsewhere."]}, "run_times": ["structure search with the learned potential PET-MAD and D3 (132 atoms): 194 s on 16 vCPUs (Intel Xeon).", "r²SCAN+rVV10 potentials and edges of a bulk crystal in our DFT code (8 atoms): 8 s on 16 vCPUs (Intel Xeon).", "HSE06 band edges of a bulk crystal in our DFT code (8 atoms): 14 s on 16 vCPUs (Intel Xeon).", "r²SCAN+rVV10 relaxation of a slab in our DFT code, 3 runs (48 to 132 atoms): 35 to 236 s each on 16 vCPUs (Intel Xeon).", "r²SCAN+rVV10 single point of a slab in our DFT code (132 atoms): 371 s on 60 vCPUs (Intel Xeon).", "r²SCAN+rVV10 single point of a slab in our DFT code, 2 runs (48 to 84 atoms): 120 to 218 s each on 16 vCPUs (AMD EPYC, Intel Xeon)."]}